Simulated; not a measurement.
{"material": "P4₂/mnm IrO₂(101) on I-42d MgGeAs₂(101)", "family": "metals on semiconductors and insulators", "design": {"substrate": "MgGeAs2", "film": "IrO2", "fit": 1}, "method": "One abrupt interface between two stoichiometric slabs in vacuum, at 0 K, with the film strained to the substrate. Indices are on the axes of each space group's standard setting. Each crystal was relaxed beforehand in r²SCAN+rVV10 in VASP. The learned potential PET-MAD ranked its faces and endings, and with D3 chose the arrangement, and but for magnetic metals and some other magnets set the film's thinning and inner displacements and each slab's far face, which DFT holds as they are. r²SCAN+rVV10 in our DFT code (PAW, 480 eV, dipole correction) relaxed up to 6 Å on each side of the interface, and the same atoms of each slab alone, for up to three pairs of endings. The values are those of the pair with the highest work of separation less the cost of its two cuts, which is the potential's less what the bare slabs gain in DFT. Band edges are those of the unstrained bulk crystals in HSE06, plus any spin–orbit shift from r²SCAN in VASP, lined up by the atoms' potentials in each slab's middle, and followed to the interface along any field there.", "check_against_measurements": {"summary": "The barriers were compared with published measurements on 249 pairs, whatever face was measured and with a pair's two barriers related by its measured gap, and were 0.45 eV off for electrons and 0.53 for holes (root mean square), with the largest misses on wide gaps. Their differences between two substrates under one metal beat predicting none, though for electrons only narrowly without the gaps of over 5 eV, but those between two metals on one substrate didn't: they were 0.44 eV off against 0.38, though 70% of those measured at 0.2 eV or more had the right sign. The works were compared with those of 62 pairs, mostly from liquid drops on ceramics or glass and then raised by 28% (the median by which the solid metals' calculated surface energies exceed their liquids' measured surface tensions), and were 0.76 J/m² too high on average, most of all on nitrides, SiC and diamond, and their differences were worse than predicting none (1.04 against 0.54 J/m²). The dipole is unchecked. Where two metals' barriers were calculated to differ by 0.65 eV or more, the measured difference was typically a third of that, so a ranking of metals is the calculation's, and may not hold in real contacts. The 25 electron barriers that were calculated at 0.6 eV or less, with 1.5 eV or more for holes, were 0.5 eV too low on average. About a fifth of the library was added after this comparison: most of its magnets, ordered alloys and semimetals, every crystal of over 24 atoms, and those with Pr, Nd or a noble gas. Eleven electron barriers with those metals, seven of them Cr's, were then 0.77 eV off, or 0.43 without Cr on BN, which was 2.2 eV too low. Three more were stopped unfinished.", "properties": {"electron barrier": {"bar": "missed, with an error in a change of substrate of 0.63 eV, against a bar of 0.40 and 1.31 for predicting no change", "least_change_taken_as_resolved": "0.65 eV"}, "hole barrier": {"bar": "missed, with an error in a change of substrate of 0.80 eV, against a bar of 0.40 and 1.71 for predicting no change", "least_change_taken_as_resolved": "0.8 eV"}}, "failed": {"a barrier's change between two metals on one substrate": "an error of 0.44 eV, against a bar of 0.40 and 0.38 for predicting no change", "work of separation": "an error in a change of 1.04 J/m², against a bar of 0.45 and 0.54 for predicting no change"}}, "known_limit": "Against measurements of liquid metals on crystals with a gap, this method's works of separation did worse than predicting no change. They are those of ideal, clean faces, and can be many times the measured ones, above all on diamond, SiC and nitrides. Our DFT code often warns that a k-mesh, which is shifted off Γ, lacks the crystal's symmetry. For 107 bulk crystals with that warning, the HSE06 gaps were within 0.1 eV of VASP's. Its effect on the slabs is untested.", "warnings": ["Nothing tests how far the two crystals would react in time, or whether this interface could be grown. Other faces, endings or oxygen contents can give very different values."], "caution": "Some of these results are doubtful; see the notes after them.", "substrate": {"formula": "MgGeAs2", "space_group": "I-42d", "lattice_lengths_A": [5.944, 5.944, 11.071], "face": "(101)", "cells_in_the_ending": 2, "outer_planes_before_relaxing": "As, Mg₂ at 0.7 Å, As₂ at 1.4 Å, Ge₂ at 2.0 Å", "on_the_relaxed_bare_face": "each element's outermost atom lies at a depth of 0.0 Å for As, 0.9 Å for Mg and 1.5 Å for Ge", "hse06_gap_eV": 1.51, "r2scan_rvv10_gap_without_spin_orbit_coupling_eV": 1.25, "spin_orbit_coupling_included": true, "bare_ionisation_energy_eV": 4.78, "bare_electron_affinity_eV": 3.26}, "film": {"formula": "IrO2", "space_group": "P4_2/mnm", "lattice_lengths_A": [4.47, 4.47, 3.159], "face": "(101)", "cells_in_the_ending": 1, "outer_planes_before_relaxing": "O₂, Ir₂ at 0.8 Å, O₂ at 1.6 Å, O₂ at 2.6 Å", "on_the_relaxed_bare_face": "each element's outermost atom lies at a depth of 0.0 Å for O and 0.8 Å for Ir", "note": "The lattice lengths are the unstrained crystal's, and the bare levels the strained film's.", "bare_work_function_eV": 5.33}, "fit": "3 cells of IrO₂(101) on 2 of MgGeAs₂(101), with [1-1-1] along [1-1-1], in 74.7 Å² and 170 atoms; the film is strained by +4.4% and −2.5% in the plane and −0.7% along its normal", "values": {"electron_barrier_eV": 0.8, "hole_barrier_eV": 0.71, "work_of_separation_J_per_m2": 2.0, "shortest_distance_across_A": 1.86, "interface_dipole_eV": 1.27}, "standard_errors": {}, "definitions": {"electron_barrier_eV": "The substrate's conduction edge less the Fermi level.", "hole_barrier_eV": "The Fermi level less the substrate's valence edge.", "work_of_separation_J_per_m2": "The energy to part the interface into two relaxed slabs, with the film still strained.", "shortest_distance_across_A": "The shortest distance between an atom of the substrate and one of the film.", "interface_dipole_eV": "How far joining raises the film's levels against the substrate's, from where a common vacuum level puts them."}, "search": ["the learned potential PET-MAD, with D3's dispersion, relaxed 32 placings, and has a work of separation of 2.05 J/m² for this one", "MgGeAs₂(101) is made neutral by a partly filled outer plane, and ends, before relaxing and in 2 cells of its face, in As, Mg₂ at 0.7 Å, As₂ at 1.4 Å, Ge₂ at 2.0 Å", "IrO₂ ends, before relaxing and in one cell of its face, in O₂, Ir₂ at 0.8 Å, O₂ at 1.6 Å, O₂ at 2.6 Å"], "other_endings": [], "bonding": "shortest distance across 1.86 Å (O–As, the film's atom first); contacts within 1.17 times their covalent radii and 0.7 Å of both atoms' shortest: O–As 2.7 per nm² at 1.86–1.92 Å, O–Ge 2.7 per nm² at 1.88–1.93 Å, O–Mg 4.0 per nm² at 1.88–2.02 Å, Ir–As 4.0 per nm² at 2.33–2.56 Å, Ir–Ge 1.3 per nm² at 2.44 Å", "structure": {"cell_A": [[2.972, 6.283, 0.0], [-8.916, 6.283, 0.0], [0.0, 0.0, 51.2]], "symbols": "As Mg Mg As As Ge Ge As As Ge Ge As As Mg Mg As As Mg Mg As As Ge Ge As As Ge Ge As As Mg Mg As As Mg Mg As As Ge Ge As As Ge Ge As As Mg Mg As As Mg Mg As As Ge Ge As As Ge Ge As As Mg Mg As As Mg Mg As As Ge Ge As As Ge Ge As As Mg Mg As O O Ir Ir O O O O Ir Ir O O O O Ir Ir O O O O Ir Ir O O O O Ir Ir O O O O Ir Ir O O O O Ir Ir O O O O Ir Ir O O O O Ir Ir O O O O Ir Ir O O O O Ir Ir O O O O Ir Ir O O O O Ir Ir O O O O Ir Ir O O O O Ir Ir O O", "substrate_atoms": 80, "positions_from_the_learned_potential_A": [[-2.06, 5.87, 6.68], [-2.34, 8.41, 7.53], [0.7, 1.79, 8.03], [-4.09, 4.7, 7.74], [1.59, 4.27, 7.79], [-5.91, 6.5, 8.13], [-0.25, 5.8, 8.44], [-1.83, 1.62, 8.91], [-4.47, 8.33, 9.03], [-2.96, 3.67, 9.75], [-5.84, 10.24, 9.72], [-7.28, 5.84, 10.18], [-1.54, 5.47, 10.43], [-3.02, 7.54, 11.05], [-0.07, 1.37, 11.06], [-4.35, 3.18, 11.7], [-7.22, 9.57, 11.67], [-5.94, 5.16, 12.38], [0.0, 5.16, 12.38], [-4.46, 7.15, 13.16], [1.49, 7.15, 13.16], [-5.94, 9.01, 13.69], [-2.97, 2.72, 13.69], [-1.63, 4.65, 14.34], [-4.61, 10.93, 14.34], [-2.97, 6.57, 15.0], [0.0, 0.29, 15.0], [-7.43, 8.42, 15.52], [-1.49, 8.42, 15.52], [-2.97, 10.41, 16.31], [0.0, 4.13, 16.31], [-4.31, 6.05, 16.96], [1.63, 6.05, 16.96], [-5.94, 7.97, 17.62], [0.0, 7.97, 17.62], [-4.46, 9.97, 18.4], [-1.49, 3.68, 18.4], [-5.94, 11.82, 18.93], [-2.97, 5.54, 18.93], [-1.63, 7.46, 19.58], [-7.58, 7.46, 19.58], [-2.97, 9.38, 20.24], [0.0, 3.1, 20.24], [1.49, 4.95, 20.76], [-4.46, 4.95, 20.76], [-5.94, 6.94, 21.55], [0.0, 6.94, 21.55], [-4.31, 8.86, 22.2], [-1.34, 2.58, 22.2], [-5.94, 10.79, 22.85], [-2.97, 4.5, 22.85], [-7.43, 6.49, 23.64], [-1.49, 6.49, 23.64], [0.0, 2.06, 24.16], [-2.97, 8.35, 24.16], [-4.61, 3.99, 24.82], [1.34, 3.99, 24.82], [-5.94, 5.91, 25.47], [0.0, 5.91, 25.47], [-1.49, 1.48, 26.0], [-4.46, 7.76, 26.0], [-5.94, 9.75, 26.78], [-2.97, 3.47, 26.78], [-7.37, 5.47, 27.37], [-1.28, 5.32, 27.51], [0.08, 1.18, 27.98], [-2.75, 7.46, 28.03], [-7.29, 9.25, 29.02], [-4.4, 3.27, 28.96], [0.28, 4.96, 29.44], [-5.95, 5.05, 29.25], [-4.45, 6.92, 29.97], [0.9, 7.33, 29.53], [-5.54, 9.01, 30.71], [0.05, 7.87, 31.72], [-0.71, 4.06, 31.62], [-4.6, 11.19, 31.08], [0.11, 0.85, 31.19], [-3.33, 4.51, 30.89], [-2.54, 7.76, 31.7], [-6.85, 5.78, 44.45], [-4.14, 6.31, 44.52], [-5.24, 5.01, 43.71], [-3.64, 7.95, 43.71], [-5.61, 8.2, 43.01], [0.58, 1.38, 42.96], [-3.63, 7.2, 41.92], [-5.81, 5.57, 41.93], [-2.02, 6.26, 41.19], [-5.51, 7.34, 41.2], [-7.37, 7.49, 40.41], [-5.16, 9.06, 40.39], [-5.37, 6.43, 39.4], [-2.67, 7.01, 39.43], [-3.75, 5.58, 38.62], [-7.21, 6.63, 38.62], [-4.12, 8.91, 37.85], [-6.85, 8.36, 37.81], [-7.06, 5.77, 36.81], [-4.35, 6.29, 36.85], [-5.47, 4.87, 36.04], [-3.99, 8.03, 36.07], [-5.85, 8.22, 35.29], [0.35, 1.43, 35.23], [-3.94, 7.15, 34.31], [-6.05, 5.54, 34.25], [-4.17, 10.44, 33.36], [-5.8, 7.3, 33.51], [-7.55, 7.59, 32.6], [-5.41, 9.0, 32.57], [0.08, 3.69, 44.45], [-6.12, 10.5, 44.52], [-7.23, 9.2, 43.71], [-5.63, 12.14, 43.71], [1.32, 6.11, 43.01], [-1.4, 5.57, 42.96], [-5.61, 11.38, 41.92], [1.13, 3.48, 41.93], [-4.0, 10.45, 41.19], [1.43, 5.25, 41.2], [-0.43, 5.39, 40.41], [1.77, 6.97, 40.39], [1.57, 4.34, 39.4], [-4.65, 11.2, 39.43], [-5.73, 9.77, 38.62], [-0.28, 4.54, 38.62], [-0.15, 0.53, 37.83], [0.09, 6.25, 37.82], [-0.12, 3.68, 36.83], [-6.3, 10.51, 36.84], [-7.44, 9.1, 36.05], [-5.92, 12.24, 36.02], [1.14, 6.19, 35.29], [-1.63, 5.56, 35.33], [-5.75, 11.42, 34.17], [0.95, 3.58, 34.3], [-0.19, 2.3, 33.42], [1.28, 5.31, 33.5], [-0.61, 5.59, 32.67], [1.6, 7.1, 32.56], [-1.9, 7.88, 44.45], [-2.16, 2.12, 44.52], [-0.29, 7.11, 43.71], [-1.66, 3.76, 43.71], [-3.63, 4.02, 43.01], [-3.38, 9.76, 42.96], [-1.64, 3.01, 41.92], [-0.86, 7.66, 41.93], [-0.04, 2.07, 41.19], [-3.53, 3.15, 41.2], [-2.41, 9.58, 40.41], [-3.18, 4.88, 40.39], [-0.41, 8.53, 39.4], [-0.69, 2.82, 39.43], [-1.76, 1.39, 38.62], [-2.26, 8.72, 38.62], [-2.15, 4.7, 37.87], [-4.87, 4.17, 37.82], [-2.12, 7.84, 36.83], [-2.36, 2.11, 36.86], [-0.5, 6.97, 36.07], [-2.0, 3.85, 36.09], [-3.85, 4.02, 35.32], [-3.64, 9.75, 35.26], [-1.82, 3.08, 34.26], [-1.11, 7.69, 34.33], [-2.35, 6.36, 33.53], [-3.64, 3.13, 33.47], [-2.54, 9.43, 32.62], [-3.47, 4.95, 32.71]], "relaxed_positions_A": [[-2.06, 5.87, 6.68], [-2.34, 8.41, 7.53], [0.7, 1.79, 8.03], [-4.09, 4.7, 7.74], [1.59, 4.27, 7.79], [-5.91, 6.5, 8.13], [-0.25, 5.8, 8.44], [-1.83, 1.62, 8.91], [-4.47, 8.33, 9.03], [-2.96, 3.67, 9.75], [-5.84, 10.24, 9.72], [-7.28, 5.84, 10.18], [-1.54, 5.47, 10.43], [-3.02, 7.54, 11.05], [-0.07, 1.37, 11.06], [-4.35, 3.18, 11.7], [-7.22, 9.57, 11.67], [-5.94, 5.16, 12.38], [0.0, 5.16, 12.38], [-4.46, 7.15, 13.16], [1.49, 7.15, 13.16], [-5.94, 9.01, 13.69], [-2.97, 2.72, 13.69], [-1.63, 4.65, 14.34], [-4.61, 10.93, 14.34], [-2.97, 6.57, 15.0], [0.0, 0.29, 15.0], [-7.43, 8.42, 15.52], [-1.49, 8.42, 15.52], [-2.97, 10.41, 16.31], [0.0, 4.13, 16.31], [-4.31, 6.05, 16.96], [1.63, 6.05, 16.96], [-5.94, 7.97, 17.62], [0.0, 7.97, 17.62], [-4.46, 9.97, 18.4], [-1.49, 3.68, 18.4], [-5.94, 11.82, 18.93], [-2.97, 5.54, 18.93], [-1.63, 7.46, 19.58], [-7.58, 7.46, 19.58], [-2.97, 9.38, 20.24], [0.0, 3.1, 20.24], [1.49, 4.95, 20.76], [-4.46, 4.95, 20.76], [-5.94, 6.94, 21.55], [0.0, 6.94, 21.55], [-4.31, 8.86, 22.2], [-1.34, 2.58, 22.2], [-5.94, 10.79, 22.85], [-2.97, 4.5, 22.85], [-7.43, 6.49, 23.64], [-1.49, 6.49, 23.64], [0.0, 2.06, 24.16], [-2.97, 8.35, 24.16], [-4.61, 3.99, 24.82], [1.34, 3.99, 24.82], [-5.94, 5.91, 25.47], [0.0, 5.91, 25.47], [-1.49, 1.48, 26.0], [-4.46, 7.76, 26.0], [-5.94, 9.75, 26.78], [-2.97, 3.47, 26.78], [-7.39, 5.48, 27.35], [-1.28, 5.32, 27.53], [0.1, 1.2, 27.97], [-2.78, 7.44, 28.06], [-7.27, 9.26, 29.01], [-4.39, 3.24, 28.94], [0.32, 4.95, 29.46], [-5.94, 5.05, 29.21], [-4.48, 6.91, 30.02], [0.94, 7.32, 29.51], [-5.54, 9.0, 30.74], [0.05, 7.92, 31.69], [-0.74, 4.07, 31.61], [-4.56, 11.18, 31.06], [0.12, 0.81, 31.22], [-3.4, 4.49, 30.92], [-2.54, 7.82, 31.69], [-6.86, 5.79, 44.43], [-4.15, 6.32, 44.5], [-5.25, 5.02, 43.7], [-3.65, 7.96, 43.7], [-5.62, 8.21, 42.99], [0.58, 1.39, 42.94], [-3.63, 7.2, 41.9], [-5.81, 5.58, 41.91], [-2.03, 6.27, 41.17], [-5.51, 7.35, 41.18], [-7.37, 7.5, 40.4], [-5.16, 9.07, 40.38], [-5.37, 6.44, 39.39], [-2.67, 7.02, 39.41], [-3.75, 5.59, 38.61], [-7.22, 6.64, 38.6], [-4.12, 8.91, 37.85], [-6.86, 8.37, 37.8], [-7.07, 5.78, 36.81], [-4.35, 6.29, 36.85], [-5.48, 4.88, 36.04], [-3.99, 8.03, 36.07], [-5.85, 8.2, 35.31], [0.36, 1.43, 35.19], [-3.93, 7.15, 34.31], [-6.06, 5.57, 34.28], [-4.14, 10.46, 33.35], [-5.78, 7.32, 33.53], [-7.51, 7.65, 32.6], [-5.28, 8.98, 32.6], [0.08, 3.7, 44.43], [-6.13, 10.5, 44.5], [-7.23, 9.21, 43.7], [-5.63, 12.15, 43.7], [1.32, 6.12, 42.99], [-1.4, 5.58, 42.94], [-5.61, 11.39, 41.9], [1.12, 3.48, 41.91], [-4.01, 10.46, 41.17], [1.42, 5.26, 41.18], [-0.44, 5.4, 40.4], [1.77, 6.98, 40.38], [1.57, 4.35, 39.39], [-4.65, 11.21, 39.41], [-5.73, 9.78, 38.61], [-0.28, 4.54, 38.6], [-0.15, 0.54, 37.82], [0.09, 6.26, 37.81], [-0.13, 3.69, 36.82], [-6.29, 10.52, 36.84], [-7.44, 9.11, 36.04], [-5.92, 12.25, 36.01], [1.14, 6.19, 35.28], [-1.65, 5.56, 35.32], [-5.74, 11.43, 34.18], [1.0, 3.6, 34.28], [-0.18, 2.34, 33.41], [1.29, 5.34, 33.49], [-0.59, 5.57, 32.71], [1.59, 7.14, 32.57], [-1.9, 7.89, 44.43], [-2.16, 2.13, 44.5], [-0.3, 7.11, 43.7], [-1.67, 3.77, 43.7], [-3.63, 4.02, 42.99], [-3.38, 9.76, 42.94], [-1.65, 3.01, 41.9], [-0.86, 7.67, 41.91], [-0.05, 2.08, 41.17], [-3.53, 3.16, 41.18], [-2.42, 9.59, 40.4], [-3.18, 4.88, 40.38], [-0.42, 8.53, 39.39], [-0.69, 2.83, 39.41], [-1.77, 1.4, 38.61], [-2.26, 8.73, 38.6], [-2.14, 4.7, 37.87], [-4.88, 4.18, 37.81], [-2.13, 7.85, 36.83], [-2.36, 2.11, 36.86], [-0.52, 6.98, 36.06], [-1.99, 3.85, 36.08], [-3.86, 3.99, 35.34], [-3.64, 9.75, 35.26], [-1.8, 3.08, 34.29], [-1.1, 7.7, 34.33], [-2.33, 6.39, 33.51], [-3.6, 3.14, 33.48], [-2.5, 9.5, 32.61], [-3.42, 4.96, 32.74]], "largest_force_eV_per_A": 0.042}, "notes_on_the_results": {"warnings": ["MgGeAs₂'s bare levels, and so the dipole, are those of its partly filled plane, and may be far from a real surface's. So may the line-up, where the crystals hardly bond.", "The joined cell has rearranged, moving an atom of Mg in MgGeAs₂ by 2.1 Å, and another search could end elsewhere.", "The crystals have begun to react or mix, and the values include that. These atoms have lost at least half of their shortest bonds to their own crystal, and are bonded to the other: 1 Ge of MgGeAs₂ (from As to O) and 1 As of MgGeAs₂ (from Mg to O)."]}, "run_times": ["structure search with the learned potential PET-MAD and D3 (170 atoms): 503 s on 16 vCPUs (AMD EPYC).", "r²SCAN+rVV10 potentials and edges of a bulk crystal in our DFT code (8 atoms): 6 s on 16 vCPUs (AMD EPYC).", "HSE06 band edges of a bulk crystal in our DFT code (8 atoms): 21 s on 16 vCPUs (AMD EPYC).", "r²SCAN+rVV10 relaxation of a slab in our DFT code, 3 runs (80 to 170 atoms): 96 to 265 s each on 16 vCPUs (AMD EPYC, Intel Xeon).", "r²SCAN+rVV10 single point of a slab in our DFT code (170 atoms): 371 s on 60 vCPUs (Intel Xeon).", "r²SCAN+rVV10 single point of a slab in our DFT code, 2 runs (80 to 90 atoms): 156 to 172 s each on 16 vCPUs (Intel Xeon)."]}